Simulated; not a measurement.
{"material": "P6₃/mmc V₂GaC(10-10) on Fm-3m SrSe(100)", "family": "metals on semiconductors and insulators", "design": {"substrate": "SrSe", "film": "V2GaC", "fit": 1}, "method": "One abrupt interface between two stoichiometric slabs in vacuum, at 0 K, with the film strained to the substrate. Indices are on the axes of each space group's standard setting. Each crystal was relaxed beforehand in r²SCAN+rVV10 in VASP. The learned potential PET-MAD ranked its faces and endings, and with D3 chose the arrangement, and but for magnetic metals and some other magnets set the film's thinning and inner displacements and each slab's far face, which DFT holds as they are. r²SCAN+rVV10 in our DFT code (PAW, 480 eV, dipole correction) relaxed up to 6 Å on each side of the interface, and the same atoms of each slab alone, for up to three pairs of endings. The values are those of the pair with the highest work of separation less the cost of its two cuts, which is the potential's less what the bare slabs gain in DFT. Band edges are those of the unstrained bulk crystals in HSE06, plus any spin–orbit shift from r²SCAN in VASP, lined up by the atoms' potentials in each slab's middle, and followed to the interface along any field there.", "check_against_measurements": {"summary": "The barriers were compared with published measurements on 249 pairs, whatever face was measured and with a pair's two barriers related by its measured gap, and were 0.45 eV off for electrons and 0.53 for holes (root mean square), with the largest misses on wide gaps. Their differences between two substrates under one metal beat predicting none, though for electrons only narrowly without the gaps of over 5 eV, but those between two metals on one substrate didn't: they were 0.44 eV off against 0.38, though 70% of those measured at 0.2 eV or more had the right sign. The works were compared with those of 62 pairs, mostly from liquid drops on ceramics or glass and then raised by 28% (the median by which the solid metals' calculated surface energies exceed their liquids' measured surface tensions), and were 0.76 J/m² too high on average, most of all on nitrides, SiC and diamond, and their differences were worse than predicting none (1.04 against 0.54 J/m²). The dipole is unchecked. Where two metals' barriers were calculated to differ by 0.65 eV or more, the measured difference was typically a third of that, so a ranking of metals is the calculation's, and may not hold in real contacts. The 25 electron barriers that were calculated at 0.6 eV or less, with 1.5 eV or more for holes, were 0.5 eV too low on average. About a fifth of the library was added after this comparison: most of its magnets, ordered alloys and semimetals, every crystal of over 24 atoms, and those with Pr, Nd or a noble gas. Eleven electron barriers with those metals, seven of them Cr's, were then 0.77 eV off, or 0.43 without Cr on BN, which was 2.2 eV too low. Three more were stopped unfinished.", "properties": {"electron barrier": {"bar": "missed, with an error in a change of substrate of 0.63 eV, against a bar of 0.40 and 1.31 for predicting no change", "least_change_taken_as_resolved": "0.65 eV"}, "hole barrier": {"bar": "missed, with an error in a change of substrate of 0.80 eV, against a bar of 0.40 and 1.71 for predicting no change", "least_change_taken_as_resolved": "0.8 eV"}}, "failed": {"a barrier's change between two metals on one substrate": "an error of 0.44 eV, against a bar of 0.40 and 0.38 for predicting no change", "work of separation": "an error in a change of 1.04 J/m², against a bar of 0.45 and 0.54 for predicting no change"}}, "known_limit": "Against measurements of liquid metals on crystals with a gap, this method's works of separation did worse than predicting no change. They are those of ideal, clean faces, and can be many times the measured ones, above all on diamond, SiC and nitrides. Our DFT code often warns that a k-mesh, which is shifted off Γ, lacks the crystal's symmetry. For 107 bulk crystals with that warning, the HSE06 gaps were within 0.1 eV of VASP's. Its effect on the slabs is untested.", "warnings": ["Nothing tests how far the two crystals would react in time, or whether this interface could be grown. Other faces, endings or oxygen contents can give very different values."], "substrate": {"formula": "SrSe", "space_group": "Fm-3m", "lattice_lengths_A": [6.251, 6.251, 6.251], "face": "(100)", "cells_in_the_ending": 1, "outer_planes_before_relaxing": "SrSe, SrSe at 3.1 Å", "on_the_relaxed_bare_face": "each element's outermost atom lies at a depth of 0.0 Å for Se and 0.1 Å for Sr", "hse06_gap_eV": 2.94, "r2scan_rvv10_gap_without_spin_orbit_coupling_eV": 2.6, "spin_orbit_coupling_included": true, "bare_ionisation_energy_eV": 4.91, "bare_electron_affinity_eV": 1.97}, "film": {"formula": "V2GaC", "space_group": "P6_3/mmc", "lattice_lengths_A": [2.912, 2.912, 12.758], "face": "(10-10)", "cells_in_the_ending": 1, "outer_planes_before_relaxing": "Ga, V₂ at 0.8 Å, C₂ at 1.7 Å, V₂Ga at 2.5 Å", "on_the_relaxed_bare_face": "each element's outermost atom lies at a depth of 0.0 Å for Ga, 0.9 Å for V and 1.3 Å for C", "note": "The lattice lengths are the unstrained crystal's, and the bare levels the strained film's.", "bare_work_function_eV": 4.34}, "fit": "3 cells of V₂GaC(10-10) on 6 of SrSe(100), with [1-210] along [011], in 117.2 Å² and 192 atoms; the film is strained by +3.9% and +1.2% in the plane and −1.2% along its normal", "values": {"electron_barrier_eV": 0.95, "hole_barrier_eV": 1.99, "work_of_separation_J_per_m2": 0.7, "shortest_distance_across_A": 2.56, "interface_dipole_eV": 1.41}, "standard_errors": {}, "definitions": {"electron_barrier_eV": "The substrate's conduction edge less the Fermi level.", "hole_barrier_eV": "The Fermi level less the substrate's valence edge.", "work_of_separation_J_per_m2": "The energy to part the interface into two relaxed slabs, with the film still strained.", "shortest_distance_across_A": "The shortest distance between an atom of the substrate and one of the film.", "interface_dipole_eV": "How far joining raises the film's levels against the substrate's, from where a common vacuum level puts them."}, "search": ["the learned potential PET-MAD, with D3's dispersion, relaxed 32 placings, and has a work of separation of 0.81 J/m² for this one", "SrSe ends, before relaxing and in one cell of its face, in SrSe, SrSe at 3.1 Å", "V₂GaC ends, before relaxing and in one cell of its face, in Ga, V₂ at 0.8 Å, C₂ at 1.7 Å, V₂Ga at 2.5 Å"], "other_endings": [], "bonding": "shortest distance across 2.56 Å (V–Se, the film's atom first); contacts within 1.17 times their covalent radii and 0.7 Å of both atoms' shortest: V–Se 5.1 per nm² at 2.56–2.80 Å, Ga–Sr 3.4 per nm² at 2.86–3.49 Å, C–Sr 3.4 per nm² at 2.99–3.00 Å, V–Sr 3.4 per nm² at 3.41–3.42 Å", "structure": {"cell_A": [[8.84, 0.0, 0.0], [0.0, 13.261, 0.0], [0.0, 0.0, 43.2]], "symbols": "Sr Se Sr Se Sr Se Sr Se Sr Se Sr Se Sr Se Sr Se Sr Se Sr Se Sr Se Sr Se Sr Se Sr Se Sr Se Sr Se Sr Se Sr Se Sr Se Sr Se Sr Se Sr Se Sr Se Sr Se Sr Se Sr Se Sr Se Sr Se Sr Se Sr Se Sr Se Sr Se Sr Se Sr Se Sr Se Sr Se Ga V V C C V V Ga V V Ga C C V V Ga V V Ga C C V V Ga V V Ga C C V V Ga V V Ga C C V V Ga Ga V V C C V V Ga V V Ga C C V V Ga V V Ga C C V V Ga V V Ga C C V V Ga V V Ga C C V V Ga Ga V V C C V V Ga V V Ga C C V V Ga V V Ga C C V V Ga V V Ga C C V V Ga V V Ga C C V V Ga", "substrate_atoms": 72, "positions_from_the_learned_potential_A": [[2.21, 2.21, 6.69], [0.0, 0.0, 6.61], [0.0, 0.0, 9.73], [2.21, 2.21, 9.75], [2.21, 2.21, 12.87], [0.0, 0.0, 12.87], [0.0, 0.0, 15.99], [2.21, 2.21, 15.99], [2.21, 2.12, 19.04], [8.83, 13.26, 19.2], [0.05, 13.14, 22.57], [2.21, 2.14, 22.07], [2.21, 6.63, 6.69], [0.0, 4.42, 6.61], [0.0, 4.43, 9.73], [2.21, 6.63, 9.75], [2.21, 6.63, 12.87], [0.0, 4.42, 12.87], [0.0, 4.42, 15.99], [2.21, 6.63, 15.99], [2.21, 6.71, 19.04], [8.82, 4.42, 18.97], [0.08, 4.41, 21.87], [2.21, 6.68, 22.07], [2.21, 11.05, 6.69], [0.0, 8.84, 6.61], [0.0, 8.85, 9.73], [2.21, 11.05, 9.75], [2.21, 11.05, 12.87], [0.0, 8.84, 12.87], [0.0, 8.84, 15.99], [2.21, 11.05, 15.99], [2.21, 11.04, 19.21], [8.83, 8.83, 19.2], [0.04, 8.94, 22.57], [2.21, 11.04, 22.36], [6.63, 2.21, 6.69], [4.42, 0.0, 6.61], [4.43, 0.0, 9.73], [6.63, 2.21, 9.75], [6.63, 2.21, 12.87], [4.42, 0.0, 12.87], [4.42, 0.0, 15.99], [6.63, 2.21, 15.99], [6.63, 2.12, 19.08], [4.42, 13.26, 19.2], [4.37, 13.15, 22.57], [6.63, 2.15, 22.4], [6.63, 6.63, 6.69], [4.42, 4.42, 6.61], [4.43, 4.43, 9.73], [6.63, 6.63, 9.75], [6.63, 6.63, 12.87], [4.42, 4.42, 12.87], [4.42, 4.42, 15.99], [6.63, 6.63, 15.99], [6.63, 6.71, 19.08], [4.44, 4.41, 18.97], [4.34, 4.41, 21.87], [6.63, 6.66, 22.39], [6.63, 11.05, 6.69], [4.42, 8.84, 6.61], [4.43, 8.85, 9.73], [6.63, 11.05, 9.75], [6.63, 11.05, 12.87], [4.42, 8.84, 12.87], [4.42, 8.84, 15.99], [6.63, 11.05, 15.99], [6.63, 11.04, 19.22], [4.43, 8.83, 19.2], [4.38, 8.94, 22.58], [6.63, 11.04, 22.33], [3.67, 11.03, 36.59], [2.21, 13.13, 35.81], [2.2, 8.94, 35.81], [3.67, 7.69, 35.35], [3.68, 1.12, 35.35], [2.2, 2.13, 34.45], [2.2, 6.68, 34.45], [2.2, 11.04, 34.26], [3.67, 13.2, 33.56], [3.67, 8.87, 33.56], [3.68, 4.4, 33.86], [2.2, 7.69, 32.77], [2.2, 1.13, 32.77], [3.67, 2.23, 31.95], [3.67, 6.58, 31.96], [3.67, 11.04, 31.91], [2.2, 13.24, 31.14], [2.2, 8.84, 31.14], [2.2, 4.41, 31.21], [3.67, 7.72, 30.32], [3.67, 1.09, 30.32], [2.2, 2.22, 29.47], [2.2, 6.6, 29.47], [2.2, 11.04, 29.38], [0.74, 13.23, 28.67], [0.74, 8.85, 28.67], [0.65, 4.41, 28.83], [2.2, 7.74, 27.82], [2.2, 1.08, 27.82], [3.7, 2.25, 27.0], [3.7, 6.57, 27.0], [3.66, 11.04, 26.72], [2.2, 0.06, 26.13], [2.2, 8.76, 26.13], [2.2, 4.4, 26.78], [0.7, 7.78, 25.19], [0.7, 1.04, 25.19], [2.2, 2.22, 24.62], [2.2, 6.6, 24.62], [0.79, 4.41, 24.67], [6.62, 11.03, 36.59], [5.15, 13.13, 35.81], [5.15, 8.94, 35.81], [6.62, 7.69, 35.35], [6.62, 1.12, 35.35], [5.15, 2.13, 34.45], [5.15, 6.68, 34.45], [5.15, 11.04, 34.26], [6.62, 13.2, 33.56], [6.62, 8.87, 33.56], [6.62, 4.4, 33.86], [5.14, 7.69, 32.77], [5.15, 1.13, 32.77], [6.62, 2.23, 31.95], [6.62, 6.58, 31.96], [6.62, 11.04, 31.91], [5.15, 13.24, 31.14], [5.14, 8.84, 31.14], [5.14, 4.41, 31.21], [6.62, 7.72, 30.32], [6.62, 1.09, 30.32], [5.15, 2.21, 29.5], [5.15, 6.61, 29.5], [5.13, 11.04, 29.4], [3.66, 13.23, 28.67], [3.66, 8.85, 28.67], [3.75, 4.41, 28.84], [5.13, 7.76, 27.87], [5.13, 1.06, 27.87], [6.62, 2.23, 27.11], [6.62, 6.58, 27.12], [6.62, 11.04, 26.79], [5.14, 0.03, 26.21], [5.14, 8.78, 26.21], [5.28, 4.41, 26.52], [3.7, 7.78, 25.2], [3.7, 1.04, 25.2], [5.23, 2.3, 24.83], [5.23, 6.52, 24.84], [3.61, 4.41, 24.67], [0.73, 11.03, 36.59], [8.1, 13.13, 35.81], [8.1, 8.94, 35.81], [0.73, 7.69, 35.35], [0.73, 1.12, 35.35], [8.1, 2.13, 34.45], [8.09, 6.68, 34.45], [8.09, 11.04, 34.26], [0.73, 13.2, 33.56], [0.72, 8.87, 33.56], [0.73, 4.4, 33.86], [8.09, 7.69, 32.77], [8.09, 1.13, 32.77], [0.73, 2.23, 31.95], [0.72, 6.58, 31.96], [0.72, 11.04, 31.91], [8.09, 13.24, 31.14], [8.09, 8.84, 31.14], [8.09, 4.41, 31.21], [0.72, 7.72, 30.32], [0.73, 1.09, 30.32], [8.09, 2.21, 29.5], [8.09, 6.61, 29.5], [8.11, 11.04, 29.4], [6.62, 13.21, 28.68], [6.62, 8.87, 28.69], [6.62, 4.41, 28.81], [8.1, 7.76, 27.87], [8.11, 1.06, 27.87], [0.7, 2.25, 26.99], [0.7, 6.57, 27.0], [0.74, 11.04, 26.72], [8.1, 0.03, 26.21], [8.1, 8.78, 26.21], [7.96, 4.41, 26.52], [6.62, 7.8, 25.35], [6.62, 1.02, 25.36], [8.01, 2.3, 24.83], [8.02, 6.52, 24.84], [6.62, 4.41, 24.26]], "relaxed_positions_A": [[2.21, 2.21, 6.69], [0.0, 0.0, 6.61], [0.0, 0.0, 9.73], [2.21, 2.21, 9.75], [2.21, 2.21, 12.87], [0.0, 0.0, 12.87], [0.0, 0.0, 15.99], [2.21, 2.21, 15.99], [2.21, 2.14, 19.05], [8.83, 13.26, 19.18], [0.04, 13.17, 22.51], [2.21, 2.15, 22.07], [2.21, 6.63, 6.69], [0.0, 4.42, 6.61], [0.0, 4.43, 9.73], [2.21, 6.63, 9.75], [2.21, 6.63, 12.87], [0.0, 4.42, 12.87], [0.0, 4.42, 15.99], [2.21, 6.63, 15.99], [2.21, 6.7, 19.05], [8.82, 4.42, 18.99], [0.05, 4.42, 21.9], [2.21, 6.68, 22.07], [2.21, 11.05, 6.69], [0.0, 8.84, 6.61], [0.0, 8.85, 9.73], [2.21, 11.05, 9.75], [2.21, 11.05, 12.87], [0.0, 8.84, 12.87], [0.0, 8.84, 15.99], [2.21, 11.05, 15.99], [2.21, 11.05, 19.21], [8.83, 8.84, 19.18], [0.04, 8.93, 22.51], [2.21, 11.05, 22.34], [6.63, 2.21, 6.69], [4.42, 0.0, 6.61], [4.43, 0.0, 9.73], [6.63, 2.21, 9.75], [6.63, 2.21, 12.87], [4.42, 0.0, 12.87], [4.42, 0.0, 15.99], [6.63, 2.21, 15.99], [6.63, 2.14, 19.09], [4.43, 13.26, 19.18], [4.37, 13.17, 22.51], [6.63, 2.19, 22.4], [6.63, 6.63, 6.69], [4.42, 4.42, 6.61], [4.43, 4.43, 9.73], [6.63, 6.63, 9.75], [6.63, 6.63, 12.87], [4.42, 4.42, 12.87], [4.42, 4.42, 15.99], [6.63, 6.63, 15.99], [6.63, 6.7, 19.09], [4.44, 4.42, 18.99], [4.36, 4.42, 21.9], [6.63, 6.64, 22.4], [6.63, 11.05, 6.69], [4.42, 8.84, 6.61], [4.43, 8.85, 9.73], [6.63, 11.05, 9.75], [6.63, 11.05, 12.87], [4.42, 8.84, 12.87], [4.42, 8.84, 15.99], [6.63, 11.05, 15.99], [6.63, 11.05, 19.23], [4.43, 8.84, 19.18], [4.37, 8.93, 22.52], [6.63, 11.05, 22.34], [3.68, 11.04, 36.64], [2.21, 13.14, 35.86], [2.21, 8.94, 35.86], [3.68, 7.69, 35.4], [3.68, 1.12, 35.41], [2.21, 2.14, 34.5], [2.2, 6.68, 34.5], [2.2, 11.04, 34.31], [3.68, 13.21, 33.61], [3.68, 8.88, 33.62], [3.68, 4.41, 33.91], [2.2, 7.69, 32.82], [2.2, 1.13, 32.82], [3.68, 2.24, 32.01], [3.68, 6.59, 32.01], [3.67, 11.04, 31.96], [2.2, 13.24, 31.19], [2.2, 8.85, 31.19], [2.2, 4.41, 31.27], [3.67, 7.73, 30.37], [3.68, 1.1, 30.37], [2.2, 2.2, 29.5], [2.2, 6.63, 29.5], [2.2, 11.04, 29.45], [0.74, 13.22, 28.71], [0.74, 8.86, 28.71], [0.72, 4.41, 28.93], [2.2, 7.77, 27.86], [2.2, 1.06, 27.86], [3.68, 2.22, 27.03], [3.67, 6.6, 27.03], [3.65, 11.04, 26.82], [2.2, 0.04, 26.16], [2.2, 8.78, 26.16], [2.2, 4.41, 26.76], [0.71, 7.81, 25.21], [0.71, 1.01, 25.21], [2.2, 2.22, 24.63], [2.2, 6.6, 24.63], [0.73, 4.41, 24.68], [6.62, 11.04, 36.64], [5.16, 13.14, 35.86], [5.15, 8.94, 35.86], [6.63, 7.69, 35.4], [6.63, 1.12, 35.41], [5.15, 2.14, 34.5], [5.15, 6.68, 34.5], [5.15, 11.04, 34.31], [6.62, 13.21, 33.61], [6.62, 8.88, 33.62], [6.63, 4.41, 33.91], [5.15, 7.69, 32.82], [5.15, 1.13, 32.82], [6.62, 2.24, 32.01], [6.62, 6.59, 32.01], [6.62, 11.04, 31.96], [5.15, 13.24, 31.19], [5.15, 8.85, 31.19], [5.15, 4.41, 31.27], [6.62, 7.73, 30.37], [6.62, 1.1, 30.37], [5.15, 2.2, 29.51], [5.14, 6.62, 29.52], [5.14, 11.04, 29.44], [3.67, 13.22, 28.71], [3.67, 8.86, 28.71], [3.69, 4.41, 28.93], [5.14, 7.77, 27.89], [5.14, 1.06, 27.89], [6.62, 2.21, 27.1], [6.62, 6.61, 27.1], [6.62, 11.04, 26.86], [5.14, 0.01, 26.23], [5.14, 8.81, 26.23], [5.19, 4.41, 26.73], [3.7, 7.81, 25.21], [3.7, 1.01, 25.21], [5.24, 2.26, 24.83], [5.24, 6.57, 24.83], [3.67, 4.41, 24.68], [0.73, 11.04, 36.64], [8.1, 13.14, 35.86], [8.1, 8.94, 35.86], [0.73, 7.69, 35.4], [0.73, 1.12, 35.41], [8.1, 2.14, 34.5], [8.1, 6.68, 34.5], [8.1, 11.04, 34.31], [0.73, 13.21, 33.61], [0.73, 8.88, 33.62], [0.73, 4.41, 33.91], [8.1, 7.69, 32.82], [8.1, 1.13, 32.82], [0.73, 2.24, 32.01], [0.73, 6.59, 32.01], [0.73, 11.04, 31.96], [8.1, 13.24, 31.19], [8.09, 8.85, 31.19], [8.1, 4.41, 31.27], [0.73, 7.73, 30.37], [0.73, 1.1, 30.37], [8.1, 2.2, 29.51], [8.1, 6.62, 29.51], [8.1, 11.04, 29.44], [6.62, 13.22, 28.72], [6.62, 8.87, 28.72], [6.62, 4.41, 28.95], [8.11, 7.77, 27.89], [8.11, 1.06, 27.89], [0.73, 2.22, 27.03], [0.73, 6.6, 27.03], [0.75, 11.04, 26.82], [8.11, 0.01, 26.23], [8.11, 8.81, 26.23], [8.06, 4.41, 26.74], [6.62, 7.87, 25.34], [6.62, 0.95, 25.34], [8.01, 2.26, 24.83], [8.01, 6.57, 24.83], [6.63, 4.41, 24.56]], "largest_force_eV_per_A": 0.062}, "run_times": ["structure search with the learned potential PET-MAD and D3 (192 atoms): 144 s on 16 vCPUs (Intel Xeon).", "r²SCAN+rVV10 potentials and edges of a bulk crystal in our DFT code (2 atoms): 7 s on 16 vCPUs (Intel Xeon).", "HSE06 band edges of a bulk crystal in our DFT code (2 atoms): 6 s on 16 vCPUs (AMD EPYC).", "r²SCAN+rVV10 relaxation of a slab in our DFT code, 3 runs (72 to 192 atoms): 60 to 1,258 s each on 16 vCPUs (AMD EPYC).", "r²SCAN+rVV10 single point of a slab in our DFT code (192 atoms): 459 s on 60 vCPUs (Intel Xeon).", "r²SCAN+rVV10 single point of a slab in our DFT code, 2 runs (72 to 120 atoms): 116 to 191 s each on 16 vCPUs (AMD EPYC)."]}